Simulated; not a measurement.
{"series": "Adsorption of OHx on bare α-Al₂O₃(1-102)", "what_changes": "the number of H", "about": "These values are gathered from the members' own records, and the series may have further members that aren't given here. A pair of members is compared in the methods that have both. The methods disagree on it if two put it in opposite orders, each by more than any stated margin, and it's otherwise too close to tell if one is within that margin. Signs are counted likewise. A percentage is null where the mean size is within the margin. Agreement between methods doesn't show that they're right.", "quantities": [{"quantity": "adsorption energy, in eV", "methods_and_checks": ["Plane-wave PAW DFT, with one adsorbate in a periodic slab's cell. A learned potential proposed the poses, r²SCAN+rVV10 relaxed the best, and the other functionals took its lowest structure, which they relaxed again on metals and left as it was elsewhere, so another form may be lower in them. Each value is for the lowest structure found in which the adsorbate stays whole, counted from the clean slab and the free adsorbate, and is negative for binding. A member that reacted in every start, or in effect in its lowest structure, is missing. Reactions weren't searched for and no barrier was calculated, so a member with no remark on a lower product may be only metastable too. Members can also differ in their cell, as each one's coverage shows, and unlike surfaces in their slab's thickness and in how fully they're ended."], "members": [{"member": "O", "note": "0.8 per nm²; O bonded to the surface's Al at 1.77 Å; its class is unchecked against measurements", "r²SCAN+rVV10": -1.79, "rev-vdW-DF2": -2.13, "RPBE-D3": -1.8, "HSE06-D3": -1.62, "ωB97M-V": -1.69}, {"member": "OH", "note": "0.8 per nm²; O bonded to the surface's Al at 1.80 Å, hydrogen-bonded; its class is unchecked against measurements; its own record has a doubt", "r²SCAN+rVV10": -1.64, "rev-vdW-DF2": -1.93, "RPBE-D3": -1.74, "HSE06-D3": -1.13}, {"member": "H2O", "note": "0.8 per nm²; O bonded to the surface's Al at 1.92 Å, hydrogen-bonded", "r²SCAN+rVV10": -1.61, "rev-vdW-DF2": -1.49, "RPBE-D3": -1.36, "HSE06-D3": -1.52, "ωB97M-V": -1.54}], "agreement": {"margin": 0.05, "all methods": {"on_each_member's_sign": {"agree": 3, "disagree": 0}, "on_each_pair's_order": {"agree": 2, "disagree": 1}}, "rev-vdW-DF2 against r²SCAN+rVV10": {"on_each_member's_sign": {"agree": 3, "disagree": 0}, "on_each_pair's_order": {"agree": 2, "disagree": 0, "too_close_to_tell": 1}, "mean_difference": -0.17, "mean_absolute_difference_as_percent_of_the_mean_size": 14.9, "mean_absolute_difference_in_changes_between_members_as_percent_of_their_mean_size": 255.6}, "RPBE-D3 against r²SCAN+rVV10": {"on_each_member's_sign": {"agree": 3, "disagree": 0}, "on_each_pair's_order": {"agree": 2, "disagree": 0, "too_close_to_tell": 1}, "mean_difference": 0.0467, "mean_absolute_difference_as_percent_of_the_mean_size": 7.1, "mean_absolute_difference_in_changes_between_members_as_percent_of_their_mean_size": 194.4}, "HSE06-D3 against r²SCAN+rVV10": {"on_each_member's_sign": {"agree": 3, "disagree": 0}, "on_each_pair's_order": {"agree": 2, "disagree": 0, "too_close_to_tell": 1}, "mean_difference": 0.257, "mean_absolute_difference_as_percent_of_the_mean_size": 15.3, "mean_absolute_difference_in_changes_between_members_as_percent_of_their_mean_size": 233.3}, "ωB97M-V against r²SCAN+rVV10": {"on_each_member's_sign": {"agree": 2, "disagree": 0}, "on_each_pair's_order": {"agree": 1, "disagree": 0}, "mean_difference": 0.085, "mean_absolute_difference_as_percent_of_the_mean_size": 5.0, "mean_absolute_difference_in_changes_between_members_as_percent_of_their_mean_size": 16.7}}}]}